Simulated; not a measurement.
{"formula": "Sr3Os2O10", "space_group": "C2/m", "property": "orbital make-up of the electronic states", "method": {"name": "r²SCAN, with Löwdin's projections of the states", "program": "our DFT code", "known_error": "In our tests on 61 crystals, our DFT code and VASP agreed within 0.05 eV on a centre and 1 point on a share nine times in ten, but another choice of orbitals often changes a share by 10 to 60% of itself, and typically moves a centre by 0.1 eV, or by 0.3 for an early metal's d and 0.7 for a metal's p."}, "notes": ["Our DFT code projects the states on free atoms' orbitals, made orthogonal by Löwdin's method, and our own script averages over energy, so counts and shares are approximate.", "A shell's centre is the mean energy of the middle 80% of its filled states, over all its element's atoms, and its marks are the means around their 10% and 90% points. Its count includes its share of the bonds, so a formally empty shell has one too.", "What a shell has below the lowest energy that is counted, as in the 2s bands of N, O and F, is left out, so its count can be short.", "Energies are from the valence-band top, and states are counted down to −12 eV. A shell may have gaps between its marks, so its centre is a mean and needn't be a level. Weight in a distant band can pull a mark far out, and the centre too.", "The shares of the highest filled and the lowest empty state are means over any states that are degenerate with them. Those within 0.3 eV can differ, since a flatter band nearby can outweigh that state.", "The rest of the states lies in shells that aren't named, such as most elements' outer s, or in no orbital, as between the atoms. Most metals' empty p shells aren't projected on, so their neighbours' counts and shares take in part of that weight.", "The empty d shell of Sr is projected on for the shares, and not for the counts.", "The d shell of Sr is wide enough to take in part of the neighbours' states, so its weight in the filled states can be too high.", "These states are calculated without spin–orbit coupling, which would split Os 5d."], "structure": {"cell": {"a": 8.076, "b": 7.977, "c": 7.11, "beta": 115.01}, "sites": [["Sr", "2a", 0, 0, 0], ["Sr", "4h", 0, 0.2592, 0.5], ["Os", "4i", 0.3545, 0, 0.812], ["O", "4i", 0.1054, 0, 0.7203], ["O", "4i", 0.3147, 0, 0.528], ["O", "4i", 0.3619, 0, 0.09], ["O", "8j", 0.1189, 0.2769, 0.1949]], "relaxed_in": "r²SCAN", "starting_structure": "a guess, made by putting other elements into another crystal's structure, and relaxing or resizing it with learned potentials"}, "values": {"filled_shells": {"Os 5d": {"electrons_per_atom": 4.8, "centre_eV": -6.18, "lower_mark_eV": -7.2, "upper_mark_eV": -2.7}, "O 2p": {"electrons_per_atom": 4.9, "centre_eV": -3.2, "lower_mark_eV": -6.5, "upper_mark_eV": -1.3}}, "shares_within_0.3_eV_of_the_valence_band_top_percent": {"O 2p": 62, "Os 5d": 32, "Sr 4d": 3, "the rest": 3}, "shares_within_0.3_eV_of_the_conduction_band_bottom_percent": {"O 2p": 49, "Os 5d": 44, "Sr 4d": 5, "the rest": 3}, "shares_of_the_highest_filled_state_percent": {"O 2p": 63, "Os 5d": 32, "Sr 4d": 1, "the rest": 3}, "shares_of_the_lowest_empty_state_percent": {"O 2p": 46, "Os 5d": 45, "Sr 4d": 6, "the rest": 3}}, "ground_state": {"method": "r²SCAN", "program": "our DFT code", "energy_above_hull_meV_per_atom": 0, "magnetic_order": "none"}, "notes_on_the_results": {"notes": ["The remaining notes are on the crystal's structure and ground state.", "At its size, the gap in r²SCAN is typically 20 to 40% too narrow, by our tests, and can be under half the real one."]}, "run_times": {"this_property": ["Our DFT code, r²SCAN single point with density of states, 2 runs (15 atoms, 180 k-points, 1,089-point k-mesh for the density of states): 49 to 50 s each on 16 vCPUs (Intel Xeon).", "Of these, the runs added for the analysis of the shells (methods run: r²SCAN) used 13 vCPU-minutes.", "Of these, the runs added for the analysis of the band edges (methods run: r²SCAN) used 13 vCPU-minutes.", "A calculation may also rest on runs that weren't added for it."]}}